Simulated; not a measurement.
{"material": "Pnma Ru₄Si₃(010) on P-3c1 Mg₄Nb₂O₉(0001)", "family": "metals on semiconductors and insulators", "design": {"substrate": "Mg4Nb2O9", "film": "Ru4Si3", "fit": 1}, "method": "One abrupt interface between two stoichiometric slabs in vacuum, at 0 K, with the film strained to the substrate. Indices are on the axes of each space group's standard setting. Each crystal was relaxed beforehand in r²SCAN+rVV10 in VASP. The learned potential PET-MAD ranked its faces and endings, and with D3 chose the arrangement, and but for magnetic metals and some other magnets set the film's thinning and inner displacements and each slab's far face, which DFT holds as they are. r²SCAN+rVV10 in our DFT code (PAW, 480 eV, dipole correction) relaxed up to 6 Å on each side of the interface, and the same atoms of each slab alone, for up to three pairs of endings. The values are those of the pair with the highest work of separation less the cost of its two cuts, which is the potential's less what the bare slabs gain in DFT. Band edges are those of the unstrained bulk crystals in HSE06, plus any spin–orbit shift from r²SCAN in VASP, lined up by the atoms' potentials in each slab's middle, and followed to the interface along any field there.", "check_against_measurements": {"summary": "The barriers were compared with published measurements on 249 pairs, whatever face was measured and with a pair's two barriers related by its measured gap, and were 0.45 eV off for electrons and 0.53 for holes (root mean square), with the largest misses on wide gaps. Their differences between two substrates under one metal beat predicting none, though for electrons only narrowly without the gaps of over 5 eV, but those between two metals on one substrate didn't: they were 0.44 eV off against 0.38, though 70% of those measured at 0.2 eV or more had the right sign. The works were compared with those of 62 pairs, mostly from liquid drops on ceramics or glass and then raised by 28% (the median by which the solid metals' calculated surface energies exceed their liquids' measured surface tensions), and were 0.76 J/m² too high on average, most of all on nitrides, SiC and diamond, and their differences were worse than predicting none (1.04 against 0.54 J/m²). The dipole is unchecked. Where two metals' barriers were calculated to differ by 0.65 eV or more, the measured difference was typically a third of that, so a ranking of metals is the calculation's, and may not hold in real contacts. The 25 electron barriers that were calculated at 0.6 eV or less, with 1.5 eV or more for holes, were 0.5 eV too low on average. About a fifth of the library was added after this comparison: most of its magnets, ordered alloys and semimetals, every crystal of over 24 atoms, and those with Pr, Nd or a noble gas. Eleven electron barriers with those metals, seven of them Cr's, were then 0.77 eV off, or 0.43 without Cr on BN, which was 2.2 eV too low. Three more were stopped unfinished.", "properties": {"electron barrier": {"bar": "missed, with an error in a change of substrate of 0.63 eV, against a bar of 0.40 and 1.31 for predicting no change", "least_change_taken_as_resolved": "0.65 eV"}, "hole barrier": {"bar": "missed, with an error in a change of substrate of 0.80 eV, against a bar of 0.40 and 1.71 for predicting no change", "least_change_taken_as_resolved": "0.8 eV"}}, "failed": {"a barrier's change between two metals on one substrate": "an error of 0.44 eV, against a bar of 0.40 and 0.38 for predicting no change", "work of separation": "an error in a change of 1.04 J/m², against a bar of 0.45 and 0.54 for predicting no change"}}, "known_limit": "Against measurements of liquid metals on crystals with a gap, this method's works of separation did worse than predicting no change. They are those of ideal, clean faces, and can be many times the measured ones, above all on diamond, SiC and nitrides.", "warnings": ["Only those faces of Mg₄Nb₂O₉ that have small cells were tried, so it may have one of lower energy.", "Only those faces of Ru₄Si₃ that have small cells were tried, so it may have one of lower energy.", "Nothing tests how far the two crystals would react in time, or whether this interface could be grown. Other faces, endings or oxygen contents can give very different values."], "substrate": {"formula": "Mg4Nb2O9", "space_group": "P-3c1", "lattice_lengths_A": [5.138, 5.138, 13.939], "face": "(0001)", "cells_in_the_ending": 1, "outer_planes_before_relaxing": "Mg, O₃ at 0.9 Å, Nb at 1.7 Å, Mg at 2.4 Å", "on_the_relaxed_bare_face": "each element's outermost atom lies at a depth of 0.0 Å for Mg, 0.3 Å for O and 1.1 Å for Nb", "hse06_gap_eV": 5.25, "r2scan_rvv10_gap_without_spin_orbit_coupling_eV": 4.14, "spin_orbit_coupling_included": true, "bare_ionisation_energy_eV": 6.45, "bare_electron_affinity_eV": 1.21}, "film": {"formula": "Ru4Si3", "space_group": "Pnma", "lattice_lengths_A": [5.172, 4.007, 17.111], "face": "(010)", "cells_in_the_ending": 1, "outer_planes_before_relaxing": "Ru₈Si₆, Ru₈Si₆ at 2.0 Å", "on_the_relaxed_bare_face": "each element's outermost atom lies at a depth of 0.0 Å for Si and 0.1 Å for Ru", "note": "The lattice lengths are the unstrained crystal's, and the bare levels the strained film's.", "bare_work_function_eV": 4.87}, "fit": "1 cell of Ru₄Si₃(010) on 4 of Mg₄Nb₂O₉(0001), with [100] along [11-20], in 91.4 Å² and 264 atoms; the film is strained by +4.0% and −0.7% in the plane and −1.1% along its normal", "values": {"electron_barrier_eV": 2.46, "hole_barrier_eV": 2.78, "work_of_separation_J_per_m2": 0.77, "shortest_distance_across_A": 2.24, "interface_dipole_eV": 1.2}, "standard_errors": {}, "definitions": {"electron_barrier_eV": "The substrate's conduction edge less the Fermi level.", "hole_barrier_eV": "The Fermi level less the substrate's valence edge.", "work_of_separation_J_per_m2": "The energy to part the interface into two relaxed slabs, with the film still strained.", "shortest_distance_across_A": "The shortest distance between an atom of the substrate and one of the film.", "interface_dipole_eV": "How far joining raises the film's levels against the substrate's, from where a common vacuum level puts them."}, "search": ["the learned potential PET-MAD, with D3's dispersion, relaxed 32 placings, and has a work of separation of 0.97 J/m² for this one", "Mg₄Nb₂O₉ ends, before relaxing and in one cell of its face, in Mg, O₃ at 0.9 Å, Nb at 1.7 Å, Mg at 2.4 Å", "Ru₄Si₃ ends, before relaxing and in one cell of its face, in Ru₈Si₆, Ru₈Si₆ at 2.0 Å"], "other_endings": [], "bonding": "shortest distance across 2.24 Å (Ru–O, the film's atom first); contacts within 1.17 times their covalent radii and 0.7 Å of both atoms' shortest: Ru–O 2.2 per nm² at 2.24–2.47 Å, Ru–Mg 7.7 per nm² at 2.61–3.05 Å, Si–Mg 2.2 per nm² at 2.81–2.87 Å", "structure": {"cell_A": [[5.138, 0.0, 0.0], [0.0, 17.798, 0.0], [0.0, 0.0, 44.8]], "symbols": "Mg O O O Nb Mg O O O Mg Nb O O O Mg Mg O O O Nb Mg O O O Mg Nb O O O Mg Mg O O O Nb Mg O O O Mg Nb O O O Mg Mg O O O Nb Mg O O O Mg Nb O O O Mg Mg O O O Nb Mg O O O Mg Nb O O O Mg Mg O O O Nb Mg O O O Mg Nb O O O Mg Mg O O O Nb Mg O O O Mg Nb O O O Mg Mg O O O Nb Mg O O O Mg Nb O O O Mg Mg O O O Nb Mg O O O Mg Nb O O O Mg Mg O O O Nb Mg O O O Mg Nb O O O Mg Mg O O O Nb Mg O O O Mg Nb O O O Mg Mg O O O Nb Mg O O O Mg Nb O O O Mg Ru Ru Ru Ru Ru Ru Ru Ru Si Si Si Si Si Si Ru Ru Ru Ru Ru Ru Ru Ru Si Si Si Si Si Si Ru Ru Ru Ru Ru Ru Ru Ru Si Si Si Si Si Si Ru Ru Ru Ru Ru Ru Ru Ru Si Si Si Si Si Si Ru Ru Ru Ru Ru Ru Ru Ru Si Si Si Si Si Si Ru Ru Ru Ru Ru Ru Ru Ru Si Si Si Si Si Si", "substrate_atoms": 180, "positions_from_the_learned_potential_A": [[5.14, 2.96, 6.56], [4.18, 1.39, 6.91], [1.68, 0.13, 6.91], [1.84, 2.92, 6.91], [5.14, 17.8, 7.73], [2.57, 1.48, 8.3], [3.32, 3.15, 9.23], [0.74, 1.3, 9.22], [3.63, 17.79, 9.22], [5.14, 2.97, 10.09], [0.0, 17.8, 10.73], [1.6, 3.03, 11.54], [4.28, 4.32, 11.54], [4.39, 1.55, 11.54], [2.57, 1.48, 12.49], [5.14, 2.97, 12.95], [0.97, 1.42, 13.9], [3.42, 0.13, 13.9], [3.32, 2.9, 13.9], [0.0, 0.0, 14.7], [2.57, 1.48, 15.39], [4.39, 1.29, 16.21], [1.82, 3.16, 16.21], [1.49, 0.0, 16.21], [5.14, 2.97, 17.02], [0.0, 0.0, 17.71], [3.54, 3.03, 18.51], [0.85, 4.32, 18.51], [0.75, 1.55, 18.51], [2.57, 1.48, 19.46], [5.14, 2.97, 19.92], [4.17, 1.42, 20.87], [1.72, 0.13, 20.87], [1.82, 2.9, 20.87], [0.01, 17.79, 21.67], [2.6, 1.48, 22.34], [3.33, 3.18, 23.28], [0.79, 1.28, 23.17], [3.64, 17.79, 23.18], [0.06, 2.91, 24.03], [0.0, 17.77, 24.68], [1.55, 3.12, 25.49], [3.99, 4.63, 26.01], [4.41, 1.56, 25.41], [2.57, 1.53, 25.92], [2.57, 7.41, 6.56], [1.61, 5.84, 6.91], [4.25, 4.58, 6.91], [4.41, 7.37, 6.91], [2.57, 4.45, 7.73], [5.14, 5.93, 8.3], [0.76, 7.6, 9.23], [3.31, 5.75, 9.22], [1.06, 4.44, 9.22], [2.57, 7.42, 10.09], [2.57, 4.45, 10.73], [4.17, 7.48, 11.54], [1.72, 8.77, 11.54], [1.82, 6.0, 11.54], [5.14, 5.93, 12.49], [2.57, 7.42, 12.95], [3.54, 5.87, 13.9], [0.85, 4.58, 13.9], [0.75, 7.35, 13.9], [2.57, 4.45, 14.7], [5.14, 5.93, 15.39], [1.82, 5.74, 16.21], [4.39, 7.61, 16.21], [4.06, 4.45, 16.21], [2.57, 7.42, 17.02], [2.57, 4.45, 17.71], [0.97, 7.48, 18.51], [3.42, 8.77, 18.51], [3.32, 6.0, 18.51], [5.14, 5.93, 19.46], [2.57, 7.42, 19.92], [1.6, 5.87, 20.87], [4.28, 4.58, 20.87], [4.39, 7.35, 20.87], [2.55, 4.45, 21.69], [5.13, 5.92, 22.34], [0.7, 7.63, 23.17], [3.34, 5.72, 23.21], [1.06, 4.42, 23.13], [2.49, 7.39, 23.99], [2.57, 4.51, 24.74], [3.96, 7.57, 25.36], [1.34, 8.67, 25.85], [1.61, 6.0, 25.24], [5.11, 6.27, 26.16], [5.14, 11.86, 6.56], [4.18, 10.28, 6.91], [1.68, 9.03, 6.91], [1.84, 11.82, 6.91], [5.14, 8.9, 7.73], [2.57, 10.38, 8.3], [3.32, 12.05, 9.23], [0.74, 10.2, 9.22], [3.63, 8.89, 9.22], [5.14, 11.86, 10.09], [0.0, 8.9, 10.73], [1.6, 11.93, 11.54], [4.28, 13.22, 11.54], [4.39, 10.45, 11.54], [2.57, 10.38, 12.49], [5.14, 11.87, 12.95], [0.97, 10.32, 13.9], [3.42, 9.03, 13.9], [3.32, 11.8, 13.9], [-0.0, 8.9, 14.7], [2.57, 10.38, 15.39], [4.39, 10.19, 16.21], [1.82, 12.06, 16.21], [1.49, 8.9, 16.21], [5.14, 11.87, 17.02], [-0.0, 8.9, 17.71], [3.54, 11.93, 18.51], [0.85, 13.22, 18.51], [0.75, 10.45, 18.51], [2.57, 10.38, 19.46], [5.14, 11.87, 19.92], [4.17, 10.32, 20.87], [1.72, 9.03, 20.87], [1.82, 11.8, 20.87], [5.13, 8.89, 21.66], [2.55, 10.41, 22.33], [3.32, 12.07, 23.17], [0.74, 10.18, 23.22], [3.56, 8.89, 23.11], [5.11, 11.89, 24.12], [5.0, 8.93, 24.65], [1.57, 11.92, 25.4], [4.2, 13.2, 25.61], [4.22, 10.44, 25.36], [2.41, 10.31, 26.01], [2.57, 16.31, 6.56], [1.61, 14.73, 6.91], [4.25, 13.48, 6.91], [4.41, 16.27, 6.91], [2.57, 13.35, 7.73], [5.14, 14.83, 8.3], [0.76, 16.5, 9.23], [3.31, 14.65, 9.22], [1.06, 13.34, 9.22], [2.57, 16.31, 10.09], [2.57, 13.35, 10.73], [4.17, 16.38, 11.54], [1.72, 17.67, 11.54], [1.82, 14.9, 11.54], [5.14, 14.83, 12.49], [2.57, 16.31, 12.95], [3.54, 14.77, 13.9], [0.85, 13.48, 13.9], [0.75, 16.25, 13.9], [2.57, 13.35, 14.7], [5.14, 14.83, 15.39], [1.82, 14.64, 16.21], [4.39, 16.51, 16.21], [4.06, 13.35, 16.21], [2.57, 16.31, 17.02], [2.57, 13.35, 17.71], [0.97, 16.38, 18.51], [3.42, 17.67, 18.51], [3.32, 14.9, 18.51], [5.14, 14.83, 19.46], [2.57, 16.31, 19.92], [1.6, 14.77, 20.87], [4.28, 13.48, 20.87], [4.39, 16.25, 20.87], [2.57, 13.36, 21.68], [5.14, 14.83, 22.35], [0.76, 16.51, 23.18], [3.32, 14.64, 23.19], [1.06, 13.34, 23.16], [2.57, 16.3, 24.14], [2.56, 13.33, 24.68], [4.19, 16.38, 25.47], [1.67, 17.68, 25.54], [1.8, 14.86, 25.44], [5.13, 14.81, 26.08], [1.99, 3.98, 38.1], [4.56, 9.14, 38.1], [1.19, 11.64, 38.14], [3.76, 1.5, 38.14], [0.36, 16.82, 38.16], [2.93, 14.12, 38.16], [0.29, 6.3, 38.01], [2.85, 6.83, 38.0], [1.96, 9.18, 38.24], [4.52, 3.95, 38.24], [1.21, 1.46, 38.18], [3.79, 11.68, 38.19], [0.36, 14.2, 38.07], [2.93, 16.73, 38.06], [2.08, 0.21, 36.18], [4.66, 12.93, 36.18], [2.97, 10.49, 36.19], [0.39, 2.64, 36.18], [3.85, 5.05, 36.2], [1.29, 8.08, 36.2], [3.87, 15.7, 36.11], [1.3, 15.23, 36.11], [2.12, 12.87, 36.27], [4.69, 0.26, 36.27], [2.9, 2.73, 36.25], [0.34, 10.4, 36.25], [4.03, 7.7, 36.16], [1.44, 5.41, 36.16], [2.03, 4.01, 34.22], [4.6, 9.12, 34.22], [1.16, 11.54, 34.24], [3.73, 1.6, 34.24], [0.28, 17.02, 34.22], [2.85, 13.91, 34.22], [0.3, 6.32, 34.21], [2.87, 6.82, 34.21], [2.06, 9.19, 34.22], [4.63, 3.95, 34.22], [1.25, 1.51, 34.21], [3.82, 11.62, 34.21], [0.09, 14.41, 34.19], [2.66, 16.52, 34.19], [2.11, 0.24, 32.25], [4.67, 12.93, 32.29], [2.97, 10.5, 32.21], [0.4, 2.64, 32.23], [3.85, 5.02, 32.2], [1.32, 8.07, 32.24], [3.85, 15.72, 32.27], [1.27, 15.21, 32.24], [2.08, 12.85, 32.27], [4.64, 0.3, 32.27], [2.88, 2.73, 32.26], [0.34, 10.4, 32.28], [4.05, 7.57, 32.25], [1.45, 5.52, 32.24], [2.01, 3.99, 30.26], [4.68, 9.1, 30.32], [1.12, 11.65, 30.32], [3.75, 1.56, 30.29], [0.28, 16.96, 30.3], [2.89, 13.98, 30.28], [0.26, 6.33, 30.27], [2.86, 6.82, 30.18], [1.99, 9.1, 30.21], [4.63, 3.94, 30.15], [1.22, 1.47, 30.2], [3.84, 11.73, 30.29], [0.16, 14.23, 30.26], [2.69, 16.62, 30.34], [2.16, 0.19, 28.34], [4.65, 12.88, 28.27], [2.94, 10.45, 28.53], [0.37, 2.57, 28.24], [3.8, 4.91, 28.16], [1.21, 8.13, 28.12], [3.85, 15.75, 28.46], [1.32, 15.22, 28.47], [2.07, 12.82, 28.31], [4.72, 0.26, 28.31], [2.85, 2.68, 28.4], [0.32, 10.48, 28.36], [3.84, 8.0, 28.35], [1.48, 5.57, 28.42]], "relaxed_positions_A": [[5.14, 2.96, 6.56], [4.18, 1.39, 6.91], [1.68, 0.13, 6.91], [1.84, 2.92, 6.91], [5.14, 17.8, 7.73], [2.57, 1.48, 8.3], [3.32, 3.15, 9.23], [0.74, 1.3, 9.22], [3.63, 17.79, 9.22], [5.14, 2.97, 10.09], [0.0, 17.8, 10.73], [1.6, 3.03, 11.54], [4.28, 4.32, 11.54], [4.39, 1.55, 11.54], [2.57, 1.48, 12.49], [5.14, 2.97, 12.95], [0.97, 1.42, 13.9], [3.42, 0.13, 13.9], [3.32, 2.9, 13.9], [0.0, 0.0, 14.7], [2.57, 1.48, 15.39], [4.39, 1.29, 16.21], [1.82, 3.16, 16.21], [1.49, 0.0, 16.21], [5.14, 2.97, 17.02], [0.0, 0.0, 17.71], [3.54, 3.03, 18.51], [0.85, 4.32, 18.51], [0.75, 1.55, 18.51], [2.57, 1.48, 19.46], [5.14, 2.97, 19.92], [4.17, 1.42, 20.87], [1.72, 0.13, 20.87], [1.82, 2.9, 20.87], [0.01, 17.79, 21.67], [2.6, 1.48, 22.34], [3.34, 3.17, 23.27], [0.79, 1.28, 23.16], [3.64, 17.79, 23.18], [0.07, 2.91, 24.02], [-0.0, 17.77, 24.67], [1.55, 3.11, 25.47], [4.01, 4.6, 26.0], [4.41, 1.55, 25.41], [2.56, 1.53, 25.89], [2.57, 7.41, 6.56], [1.61, 5.84, 6.91], [4.25, 4.58, 6.91], [4.41, 7.37, 6.91], [2.57, 4.45, 7.73], [5.14, 5.93, 8.3], [0.76, 7.6, 9.23], [3.31, 5.75, 9.22], [1.06, 4.44, 9.22], [2.57, 7.42, 10.09], [2.57, 4.45, 10.73], [4.17, 7.48, 11.54], [1.72, 8.77, 11.54], [1.82, 6.0, 11.54], [5.14, 5.93, 12.49], [2.57, 7.42, 12.95], [3.54, 5.87, 13.9], [0.85, 4.58, 13.9], [0.75, 7.35, 13.9], [2.57, 4.45, 14.7], [5.14, 5.93, 15.39], [1.82, 5.74, 16.21], [4.39, 7.61, 16.21], [4.06, 4.45, 16.21], [2.57, 7.42, 17.02], [2.57, 4.45, 17.71], [0.97, 7.48, 18.51], [3.42, 8.77, 18.51], [3.32, 6.0, 18.51], [5.14, 5.93, 19.46], [2.57, 7.42, 19.92], [1.6, 5.87, 20.87], [4.28, 4.58, 20.87], [4.39, 7.35, 20.87], [2.55, 4.45, 21.69], [5.13, 5.92, 22.34], [0.71, 7.62, 23.16], [3.34, 5.72, 23.21], [1.06, 4.42, 23.13], [2.5, 7.4, 24.03], [2.58, 4.5, 24.73], [3.98, 7.56, 25.38], [1.4, 8.65, 25.78], [1.63, 5.98, 25.26], [5.11, 6.22, 26.12], [5.14, 11.86, 6.56], [4.18, 10.28, 6.91], [1.68, 9.03, 6.91], [1.84, 11.82, 6.91], [5.14, 8.9, 7.73], [2.57, 10.38, 8.3], [3.32, 12.05, 9.23], [0.74, 10.2, 9.22], [3.63, 8.89, 9.22], [5.14, 11.86, 10.09], [0.0, 8.9, 10.73], [1.6, 11.93, 11.54], [4.28, 13.22, 11.54], [4.39, 10.45, 11.54], [2.57, 10.38, 12.49], [5.14, 11.87, 12.95], [0.97, 10.32, 13.9], [3.42, 9.03, 13.9], [3.32, 11.8, 13.9], [0.0, 8.9, 14.7], [2.57, 10.38, 15.39], [4.39, 10.19, 16.21], [1.82, 12.06, 16.21], [1.49, 8.9, 16.21], [5.14, 11.87, 17.02], [0.0, 8.9, 17.71], [3.54, 11.93, 18.51], [0.85, 13.22, 18.51], [0.75, 10.45, 18.51], [2.57, 10.38, 19.46], [5.14, 11.87, 19.92], [4.17, 10.32, 20.87], [1.72, 9.03, 20.87], [1.82, 11.8, 20.87], [5.13, 8.9, 21.66], [2.56, 10.4, 22.32], [3.34, 12.06, 23.16], [0.75, 10.18, 23.21], [3.57, 8.88, 23.12], [5.13, 11.87, 24.11], [5.03, 8.92, 24.64], [1.59, 11.92, 25.39], [4.23, 13.19, 25.62], [4.25, 10.44, 25.35], [2.44, 10.3, 25.98], [2.57, 16.31, 6.56], [1.61, 14.73, 6.91], [4.25, 13.48, 6.91], [4.41, 16.27, 6.91], [2.57, 13.35, 7.73], [5.14, 14.83, 8.3], [0.76, 16.5, 9.23], [3.31, 14.65, 9.22], [1.06, 13.34, 9.22], [2.57, 16.31, 10.09], [2.57, 13.35, 10.73], [4.17, 16.38, 11.54], [1.72, 17.67, 11.54], [1.82, 14.9, 11.54], [5.14, 14.83, 12.49], [2.57, 16.31, 12.95], [3.54, 14.77, 13.9], [0.85, 13.48, 13.9], [0.75, 16.25, 13.9], [2.57, 13.35, 14.7], [5.14, 14.83, 15.39], [1.82, 14.64, 16.21], [4.39, 16.51, 16.21], [4.06, 13.35, 16.21], [2.57, 16.31, 17.02], [2.57, 13.35, 17.71], [0.97, 16.38, 18.51], [3.42, 17.67, 18.51], [3.32, 14.9, 18.51], [5.14, 14.83, 19.46], [2.57, 16.31, 19.92], [1.6, 14.77, 20.87], [4.28, 13.48, 20.87], [4.39, 16.25, 20.87], [2.57, 13.35, 21.68], [5.14, 14.82, 22.34], [0.76, 16.5, 23.19], [3.33, 14.64, 23.2], [1.06, 13.35, 23.17], [2.57, 16.3, 24.15], [2.58, 13.33, 24.68], [4.19, 16.39, 25.5], [1.68, 17.68, 25.53], [1.82, 14.84, 25.47], [5.14, 14.81, 26.06], [1.99, 3.98, 38.14], [4.56, 9.13, 38.13], [1.18, 11.63, 38.18], [3.75, 1.49, 38.18], [0.35, 16.81, 38.2], [2.92, 14.11, 38.2], [0.28, 6.29, 38.05], [2.85, 6.83, 38.04], [1.95, 9.18, 38.28], [4.52, 3.94, 38.28], [1.2, 1.45, 38.22], [3.78, 11.67, 38.22], [0.35, 14.2, 38.11], [2.92, 16.72, 38.1], [2.08, 0.2, 36.22], [4.65, 12.92, 36.22], [2.96, 10.48, 36.23], [0.39, 2.64, 36.22], [3.85, 5.04, 36.24], [1.29, 8.07, 36.24], [3.86, 15.7, 36.15], [1.29, 15.22, 36.15], [2.12, 12.86, 36.31], [4.68, 0.26, 36.31], [2.89, 2.73, 36.29], [0.33, 10.39, 36.29], [4.02, 7.69, 36.2], [1.44, 5.41, 36.2], [2.02, 4.0, 34.26], [4.59, 9.12, 34.26], [1.16, 11.53, 34.28], [3.72, 1.59, 34.28], [0.27, 17.02, 34.26], [2.85, 13.9, 34.26], [0.29, 6.31, 34.25], [2.86, 6.81, 34.25], [2.05, 9.18, 34.25], [4.62, 3.94, 34.26], [1.24, 1.51, 34.25], [3.81, 11.61, 34.25], [0.08, 14.41, 34.23], [2.65, 16.51, 34.23], [2.1, 0.21, 32.29], [4.66, 12.93, 32.33], [2.94, 10.53, 32.26], [0.37, 2.6, 32.28], [3.83, 5.0, 32.25], [1.32, 8.08, 32.28], [3.82, 15.71, 32.3], [1.24, 15.2, 32.26], [2.07, 12.86, 32.29], [4.62, 0.28, 32.3], [2.85, 2.7, 32.3], [0.31, 10.41, 32.32], [4.06, 7.53, 32.29], [1.47, 5.57, 32.28], [2.0, 3.96, 30.33], [4.67, 9.1, 30.4], [1.12, 11.63, 30.37], [3.74, 1.57, 30.35], [0.27, 16.98, 30.32], [2.88, 13.95, 30.31], [0.26, 6.32, 30.33], [2.86, 6.83, 30.21], [2.0, 9.12, 30.27], [4.62, 3.92, 30.21], [1.22, 1.48, 30.26], [3.85, 11.71, 30.33], [0.14, 14.23, 30.29], [2.68, 16.58, 30.36], [2.15, 0.19, 28.38], [4.63, 12.87, 28.3], [2.93, 10.43, 28.54], [0.33, 2.58, 28.29], [3.8, 4.92, 28.21], [1.17, 8.12, 28.19], [3.84, 15.75, 28.46], [1.31, 15.24, 28.52], [2.06, 12.82, 28.33], [4.71, 0.26, 28.34], [2.82, 2.68, 28.44], [0.31, 10.48, 28.36], [3.84, 8.04, 28.38], [1.47, 5.56, 28.48]], "largest_force_eV_per_A": 0.035}, "run_times": ["structure search with the learned potential PET-MAD and D3 (264 atoms): 788 s on 16 vCPUs (AMD EPYC).", "r²SCAN+rVV10 potentials and edges of a bulk crystal in our DFT code (30 atoms): 8 s on 16 vCPUs (AMD EPYC).", "HSE06 band edges of a bulk crystal in our DFT code (30 atoms): 11 s on 60 vCPUs (AMD EPYC).", "r²SCAN+rVV10 relaxation of a slab in our DFT code, 3 runs (84 to 264 atoms): 131 to 1,076 s each on 16 vCPUs (AMD EPYC).", "r²SCAN+rVV10 single point of a slab in our DFT code (264 atoms): 383 s on 60 vCPUs (Intel Xeon).", "r²SCAN+rVV10 single point of a slab in our DFT code, 2 runs (84 to 180 atoms): 64 to 166 s each on 16 vCPUs (AMD EPYC)."]}